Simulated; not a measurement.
{"formula": "Ti2PS10", "space_group": "P2_12_12", "property": "band gap", "method": {"name": "HSE06, without phonons or spin–orbit coupling, but for the values that name the coupling", "program": "dft", "known_error": "In our tests on 150 semiconductors to which it gave 1 to 4 eV, HSE06 missed the measured gap by 0.3 eV on average, and was up to about 1 eV too narrow in ionic ones."}, "notes": ["Coordinates of k are in the reciprocal axes of the conventional cell."], "values": {"band_gap_eV": 1.72, "gap_type": "indirect", "valence_top_at": "zone-boundary point k = (0.5, 0, 0)", "conduction_bottom_at": "zone-boundary point k = (0, 0, 0.5)", "least_direct_gap_eV": 1.78, "least_direct_gap_at": "zone-boundary point k = (0, 0, 0.5)", "band_gap_with_spin_orbit_eV": 1.72}, "structure": {"cell": {"a": 13.092, "b": 13.19, "c": 7.198}, "sites": [["Ti", "4c", 0.0727, 0.2384, 0.4281], ["Ti", "4c", 0.201, 0.7521, 0.4262], ["P", "4c", 0.0593, 0.6595, 0.1102], ["S", "4c", 0.0603, 0.6212, 0.389], ["S", "4c", 0.0661, 0.8205, 0.6437], ["S", "4c", 0.0686, 0.8828, 0.3829], ["S", "4c", 0.072, 0.5323, 0.9334], ["S", "4c", 0.0688, 0.2605, 0.0719], ["S", "4c", 0.1456, 0.3515, 0.6677], ["S", "4c", 0.1708, 0.1114, 0.5986], ["S", "4c", 0.1925, 0.731, 0.0677], ["S", "4c", 0.1982, 0.3789, 0.405], ["S", "4c", 0.2265, 0.1361, 0.3365]], "relaxed_in": "r²SCAN+rVV10", "starting_structure": "a guess, made by putting other elements into another crystal's structure, and relaxing or resizing it with learned potentials"}, "ground_state": {"method": "r²SCAN+rVV10", "program": "dft", "energy_above_hull_meV_per_atom": 8, "band_gap_eV": 0.93, "magnetic_order": "none"}, "notes_on_the_results": {"notes": ["Spin–orbit coupling doesn't change the gap in r²SCAN on this structure, and so is taken not to change HSE06's."]}, "run_times": {"this_property": ["HSE06 single point with band energies (52 atoms, 4 k-points, bands at 6 k-points): 49 s on 32 vCPUs (AMD EPYC).", "r²SCAN single point (52 atoms, 8 k-points): 27 s on 4 vCPUs (AMD EPYC).", "r²SCAN single point (52 atoms, 32 k-points): 23 s on 16 vCPUs (AMD EPYC).", "r²SCAN single point with band energies, 2 runs (52 atoms, 24 k-points): 44 s (bands at 23 k-points) and 93 s (bands at 54 k-points) on 16 vCPUs (AMD EPYC).", "r²SCAN+SOC single point with band energies (52 atoms, 12 k-points, with a search for the band edges over many further k-points): 10 min on 16 vCPUs (AMD EPYC).", "Together these used 4.0 vCPU-hours.", "Of these, the runs added for a study of the band edges with spin–orbit coupling (methods run: r²SCAN, r²SCAN+SOC) used 3.5 vCPU-hours.", "A calculation may also rest on runs that weren't added for it."]}}